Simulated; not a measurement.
{"film": "amorphous In–Ga oxide (In:Ga = 1:2)", "defect": "one added F", "series": "Added F atoms in amorphous In–Ga oxide (In:Ga = 1:2), from site to site", "method": "Plane-wave PAW DFT in our DFT code, at the one k-point (¼, ¼, ¼) and at the film's own fixed lattice. r²SCAN found the structures, with the middle of a smooth cutoff at 330 eV in the searches and then at 540 eV. HSE06, DD-PBE0 and HISS are single points at those structures, at 510 eV. DD-PBE0 has 1/ε∞ = 0.284 of exact exchange, by the film's calculated ε∞, and HISS is a double range-separated hybrid. An even number of electrons was relaxed without spin, and then tested for a lower magnetic state in r²SCAN, but not in the hybrids. \"HSE06, relaxed\" is no single point, but has each structure converged again in HSE06. At each charge DFT relaxed starting structures about the site. Where a first round of those gave a form of the wanted sort, with an even number of electrons, a learned potential proposed more. The lowest form of that sort was taken, which needn't be the lowest in the cell. Where hops were searched, it then settled, step by step, into any lower minimum that it reaches with its charge kept, either over less than 0.2 eV or, if that minimum is no hop away, by a way no higher than its lowest hop. The film wasn't annealed about it. Only the ion F⁻ was searched, between the film's atoms or in the place of an O that it pushes out. The first starts lay within about 3.5 Å of the chosen O, and were followed wherever they relaxed to. A hop moves the defect by over 1.5 Å, or changes which anions are bonded to each other. It keeps its charge all the way, and in r²SCAN has a barrier back of at least 0.15 eV. Ways on which the charge leaves for a band weren't aimed at, and don't count. A move of under 2.5 Å counts only if the ion both loses a metal and gains one. Changing places with an O was hardly searched. A hop may only cross the void that it's in, and leaving that can take several times as much, so the lowest doesn't show how mobile it is. A hop's barrier is r²SCAN's highest saddle over the start, with no zero-point energy or correction for images. Where it has several, those within 0.1 eV of that one were tested too, and some lower ones, as where its prefactor is large. Its rate adds the waiting time over any of them that lengthens the wait by a quarter or more in some method. An untested one may still be the slowest. A rate is along that one way, and counts no time in any minimum but the start. A hop's end may fall further. A single hop may be undone, so these aren't the activation energies of diffusion. Climbing-image nudged elastic bands (NEBs) ran towards the likeliest neighbouring minima. A saddle was sought at each hump, and any that converged was relaxed down both sides, until saddles, or NEBs with no hump, joined the two ends, or a few rounds had run. The lowest hops found are given, with each sort of end in turn. Rates are from harmonic transition-state theory with quantum modes and no thermal expansion, times Skodje and Truhlar's tunnelling factor for a parabolic barrier. A prefactor is one saddle's rate divided by exp(−barrier/kT), so it includes the zero-point energy, which the barrier leaves out. Every method's rate has r²SCAN's prefactor, in which any other mode within 15 cm⁻¹ of zero counts as 15. The modes are the whole cell's, at the lower cutoff. Structures and charges are r²SCAN's. A way that was still unjoined after a few rounds of NEBs was dropped, unless those put it under every joined hop, in which case more were run. In, Ga and Zn count as bonded to O, F or N within 2.65, 2.35 and 2.5 Å, and to Cl within 0.35 more. Two anions are bonded within 2.1 Å, or 2.3 with Cl. A metal's count of O leaves out an added O₂. Its bond to O is broken or made if it passes that length by 0.15 Å on both sides.", "film's_making": "The film is modelled by 8 cubic, periodic and stoichiometric cells of 180 atoms, with no surface and no hydrogen of their own. A learned potential cooled each from a melt, at 10 K/ps from 1,900 to 700 K, at no pressure. r²SCAN relaxed the cells to zero pressure, though a cube keeps a shear stress of about 1 GPa, and aged them: it put a vacancy (neutral, and +2) or a proton at each O, or a hydride beside each metal atom, relaxed, undid that and relaxed again, and kept any form that was over 0.04 eV lower with no O–O or metal–metal bond. A wider search can still find lower ones. A sputtered or ALD film isn't made so, and its structure may differ.", "known_errors": "At 14 sites of seven such defects in two compositions, r²SCAN's search was repeated with about twice the starts and paths. Two, of F and Cl in an O's place, found lower starts and hadn't ended. Of the others' 14 lowest barriers, eight stayed within 0.05 eV, and six fell, by 3 to 23%, so a lower hop is often missed. Converged again in cells four times as large, in r²SCAN at the lower cutoff, 13 barriers moved by 0.06 eV (root mean square; 4% of their mean), and one of them by about 20%. Another, which moves 26 atoms, didn't converge there. At the same structures, 94 r²SCAN barriers, none of them O₂'s, differed in VASP by 0.05 eV (root mean square; 4% of their mean), and the oxide ion's by 9%. Against the RPA at the same structures, 131 barriers of F, Cl, N₂ and the oxide ion differed by 8% in r²SCAN, 4% in HSE06, 5% in DD-PBE0 and 14% in HISS (root mean squares, over their mean of 1.3 eV). These defects' prefactors weren't tested, and nor was the harmonic approximation.", "lab_check": "We know of no measured barrier or rate that is surely this defect's, so these values are unchecked.", "cell": {"atoms": "In24 Ga48 O108", "side_Å": 12.97, "film's_density_g/cm³": 5.82}, "site": "cell 3, site 164, an O that was chosen at random, apart from its cell's others", "charges": [{"charge": "−1", "start": {"it_is": "a fluoride ion", "its_anions": [{"atom": "F", "its_metals_(and_how_many_O_each_has)": "In at 2.11 Å (5 O), Ga at 2.12 Å (4 O), In at 2.46 Å (5 O)", "Bader_charge_e": -0.81}]}, "search": "21 relaxations at neighbouring places, 32 NEBs and 20 saddles, some of which may be the same", "hops": [{"hop": "F moves to another place", "its_move_Å": 3.32, "its_metals": {"kept": "Ga", "lost": "In2", "gained": "InGa"}, "saddles_on_the_way": 1, "film's_change": {"furthest_move": "F by 3.32 Å", "move_over_0.5_Å": "1 F and 1 O", "bonds_made": "1 In–O"}, "saddle": {"its_unstable_mode_moves_most": "F", "its_anions": [{"atom": "F", "its_metals_(and_how_many_O_each_has)": "Ga at 1.95 Å (4 O), In at 2.14 Å (5 O), In at 2.26 Å (6 O)", "Bader_charge_e": -0.8}], "atoms_within_3.5_Å_of_the_moving_F_xyz": "F 0.00 0.00 0.00; Ga 0.14 0.80 -1.77; In 0.31 -2.07 0.43; In 0.54 1.62 1.49; O 1.19 1.93 -0.60; O -1.25 -0.43 -1.99; O 1.13 -0.36 2.08; O -1.73 -1.63 0.77; Ga -2.63 -0.60 -0.56; O -1.29 0.78 2.65; O 1.54 0.18 -2.79; O 0.46 -2.78 -1.52; Ga -1.99 -0.94 2.45; Ga 2.88 -0.64 1.52", "imaginary_wavenumber_cm⁻¹": 111}, "end": {"it_is": "a fluoride ion", "its_anions": [{"atom": "F", "its_metals_(and_how_many_O_each_has)": "Ga at 2.07 Å (4 O), Ga at 2.20 Å (5 O), In at 2.24 Å (5 O)", "Bader_charge_e": -0.81}]}, "end_over_the_start_eV": {"r²SCAN": -0.15, "HSE06": -0.09, "DD-PBE0": -0.06, "HISS": 0.04, "HSE06, relaxed": -0.08}, "barrier_eV": {"r²SCAN": 1.14, "HSE06": 1.27, "DD-PBE0": 1.32, "HISS": 1.51, "HSE06, relaxed": 1.27}, "barrier's_range_across_methods": {"eV": 0.37, "percent_of_their_mean": 28}, "zero-point_change_eV": -0.05, "rates": {"100 °C": {"prefactor_THz": 8.6, "log10_of_the_rate_per_second": {"r²SCAN": -2.4, "HSE06": -4.2, "DD-PBE0": -4.8, "HISS": -7.4, "HSE06, relaxed": -4.2}, "range_in_decades": 5.0}, "250 °C": {"prefactor_THz": 6.9, "log10_of_the_rate_per_second": {"r²SCAN": 1.9, "HSE06": 0.6, "DD-PBE0": 0.2, "HISS": -1.7, "HSE06, relaxed": 0.6}, "range_in_decades": 3.5}, "400 °C": {"prefactor_THz": 6.3, "log10_of_the_rate_per_second": {"r²SCAN": 4.3, "HSE06": 3.3, "DD-PBE0": 2.9, "HISS": 1.5, "HSE06, relaxed": 3.3}, "range_in_decades": 2.8}}}, {"hop": "F moves to another place", "its_move_Å": 2.6, "its_metals": {"kept": "InGa", "lost": "In", "gained": "In2"}, "saddles_on_the_way": 2, "film's_change": {"furthest_move": "F by 2.60 Å", "move_over_0.5_Å": "1 F, 4 O and 2 Ga", "bonds_broken": "1 In–O and 2 Ga–O", "bonds_made": "3 In–O and 2 Ga–O"}, "saddle": {"its_unstable_mode_moves_most": "F", "its_anions": [{"atom": "F", "its_metals_(and_how_many_O_each_has)": "Ga at 1.98 Å (4 O), In at 2.21 Å (5 O), In at 2.39 Å (6 O)", "Bader_charge_e": -0.81}], "atoms_within_3.5_Å_of_the_moving_F_xyz": "F 0.00 0.00 0.00; Ga 0.77 -1.36 1.22; In 1.30 -0.17 -1.77; O 2.11 -1.04 0.02; In -1.68 0.79 1.51; O -2.00 1.22 -0.52; O -1.14 -1.27 1.79; Ga -1.98 0.03 -1.89; O -0.52 -0.68 -2.73; O 0.18 1.87 2.22; O 2.44 1.94 0.34; O 0.80 1.96 -2.45; In -1.77 -2.79 0.34; O 0.36 -3.17 1.01; O 1.62 -0.89 2.80; Ga 1.16 3.02 1.12; In -1.06 2.86 -1.66", "imaginary_wavenumber_cm⁻¹": 91}, "end": {"it_is": "a fluoride ion", "its_anions": [{"atom": "F", "its_metals_(and_how_many_O_each_has)": "Ga at 2.01 Å (4 O), In at 2.37 Å (5 O), In at 2.49 Å (6 O), In at 2.61 Å (6 O)", "Bader_charge_e": -0.81}]}, "end_over_the_start_eV": {"r²SCAN": 0.24, "HSE06": 0.23, "DD-PBE0": 0.23, "HISS": 0.24, "HSE06, relaxed": 0.22}, "barrier_eV": {"r²SCAN": 1.16, "HSE06": 1.17, "DD-PBE0": 1.19, "HISS": 1.27, "HSE06, relaxed": 1.16}, "barrier's_range_across_methods": {"eV": 0.11, "percent_of_their_mean": 9}, "zero-point_change_eV": -0.01, "other_saddles_that_slow_it": [{"over_r²SCAN's_highest_eV": {"r²SCAN": -0.02, "HSE06": -0.04, "DD-PBE0": -0.06, "HISS": -0.16}, "imaginary_wavenumber_cm⁻¹": 78, "zero-point_change_eV": 0.01, "prefactor_THz": {"100 °C": 11.0, "250 °C": 14.0, "400 °C": 15.0}}], "rates": {"100 °C": {"prefactor_THz": 8.3, "log10_of_the_rate_per_second": {"r²SCAN": -2.9, "HSE06": -3.0, "DD-PBE0": -3.2, "HISS": -4.2, "HSE06, relaxed": -2.8}, "range_in_decades": 1.4}, "250 °C": {"prefactor_THz": 8.3, "log10_of_the_rate_per_second": {"r²SCAN": 1.6, "HSE06": 1.6, "DD-PBE0": 1.4, "HISS": 0.7, "HSE06, relaxed": 1.6}, "range_in_decades": 0.9}, "400 °C": {"prefactor_THz": 8.3, "log10_of_the_rate_per_second": {"r²SCAN": 4.1, "HSE06": 4.1, "DD-PBE0": 4.0, "HISS": 3.4, "HSE06, relaxed": 4.1}, "range_in_decades": 0.7}}, "notes": ["Its rates count the other saddle given too, while the barrier and the prefactor beside them are those of r²SCAN's highest alone. A height over it is from single points at both saddles, as the search left them, with spin tested only at a narrow gap. Relaxed HSE06 takes HSE06's."]}], "barriers_of_the_other_hops_that_were_found,_in_r²SCAN_at_the_lower_cutoff_eV": [1.97, 2.16, 2.44, 2.58], "notes": ["r²SCAN's search also met a minimum 0.15 eV under the start, with the defect 3.4 Å away and 2 of the atoms moved by over 0.5 Å."]}], "note_on_the_runs": "A run of rough relaxations has up to four, with the time of all and the steps of the longest.", "run_times": ["rough r²SCAN relaxations of a search, in our DFT code, 6 runs (181 atoms): 243 to 887 s each on 4 vCPUs (AMD EPYC, AMD EPYC 9755, Intel Xeon).", "rough r²SCAN bands, with their saddles and descents, in our DFT code, 32 runs (181 atoms): 271 to 5,937 s each on 4 vCPUs (AMD EPYC, AMD EPYC 9755, Intel Xeon).", "r²SCAN saddle search and single point, in our DFT code, 2 runs (181 atoms): 312 to 456 s each on 8 vCPUs (AMD EPYC 9755, Intel Xeon 6975P-C).", "single points in HSE06, DD-PBE0, HISS, with the search for lower states, in our DFT code, 4 runs (181 atoms): 39 to 49 s each on one H100.", "HSE06 saddle search and single point, in our DFT code, 2 runs (181 atoms): 28 to 30 s each on one H100.", "r²SCAN relaxation and single point, in our DFT code, 2 runs (181 atoms): 394 to 439 s each on 8 vCPUs (Intel Xeon).", "HSE06 relaxation and single point, in our DFT code, 2 runs (181 atoms): 25 to 27 s each on one H100.", "the whole cell's rough r²SCAN force constants, by finite differences, in our DFT code, 4 runs (181 atoms): 223 to 245 s each on one H100.", "single points in r²SCAN, HSE06, DD-PBE0, HISS, with the search for lower states, in our DFT code, 2 runs (181 atoms): 40 to 70 s each on one H100."]}